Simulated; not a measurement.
{"property": "cleavage with guests", "host": "Si", "host_structure": "diamond-cubic", "plane": "(1 0 0)", "guest": "Ge on Si sites", "coverage": "1.69 per nm², which is 1 in 4 of the plane's own cells", "series": ["The cleavage of diamond-cubic Si on (1 0 0), with guests on Si sites, 1 in 4 cells", "The cleavage of diamond-cubic Si on (1 0 0), with Ge on Si sites"], "definition": "The guests lie in an ordered sheet at the cut. The work of separation is the energy to part the crystal at a cut, per unit area, and so is the sum of the two new faces' energies. The rigid one moves the two sides apart with no atom relaxed, and the traction is its slope with the opening. The relaxed work's change for each guest is the guest's energy on the new face less that in the crystal, which is the segregation energy in Rice and Wang's theory of embrittlement. A negative one weakens the crystal. The number of guests is fixed, as in a fast fracture, and every cell is neutral. The relaxed work takes them from their lowest form in the crystal to their lowest on a face, and the rigid one parts the crystal as it has relaxed around them. The rigid values are those of one cut. The cut one layer further along, or one that leaves the guests on the other half, can be weaker. Other defects of the same atoms in the crystal, such as an interstitial guest beside a vacancy, weren't searched, and may be lower. The z axis is the plane's normal, so a slab's upper face is (1 0 0).", "method": "r²SCAN in VASP 6.6.1 (a patched build), on 56 sites that are 19.0 Å thick, in a cell of 7.69 × 7.69 Å, with about 12.5 Å of vacuum once they're apart. The learned potential PET-MAD ranked the plane's cuts, of which r²SCAN's lowest was taken, and searched the clean faces for a reconstruction in this cell. It then relaxed the guest from the faces' outermost Si sites, and from each sort of Si site in the crystal, in 88 relaxations. r²SCAN relaxed the lowest forms, and every value and structure here is DFT's. In the crystal the plane's lattice and the cell's lean were held, and its height relaxed on the coarser mesh, so the traction at no opening isn't quite zero. Moments were tried with the guest on a face. Proposed forms in which a layer peels off, or a whole dense plane of a clean face slides onto other sites, were left out, since in a metastable crystal they begin another phase. The slab's middle, with 16 of its atoms, was held as in the crystal. The rest was relaxed on 8 k-points, and the energy is on 18 k-points, with Gaussian smearing of 0.1 eV and, where its faces differ, a dipole correction. A relaxation had that only if the slab has a gap and its two vacuum levels differ by over 1 eV. The closed cell has the same points in the plane, and its cut was opened by lengthening its third vector, with fewer points along that as it opens. All values are from plane waves to 600 eV and the PAW datasets Si and Ge_d_GW. Stresses were corrected for the basis's Pulay stress. Moments, parallel on each face, were tried on the atoms that lose bonds, in the rigid cut and in any low slab with a gap under 0.6 eV. A magnetic state is given if it's over 4 meV lower, so where moments are just setting in, a traction can be too high by a few per cent of the peak. PBEsol and r²SCAN+rVV10 repeated the key energies, and the traction at r²SCAN's peak, as single points on its structures, strained to their own lattices, but for r²SCAN+rVV10, which is on r²SCAN's. HSE06 repeated the relaxed work on the unstrained structures and 4 k-points, with r²SCAN's change to the finer mesh added. The other functionals had the starting moments of r²SCAN's magnetic states, and tried no others. Bader's charges are from critic2. Its grid moves them by up to 0.04 e among the perfect crystal's like atoms, whose mean is given. In Si's buckled faces they make the raised atoms positive, though those are usually held to take the electrons, so they aren't a measure of how the dangling bonds are filled. Neighbours are listed out to 2.87 Å, or to 1.22 times the nearest one's distance if that is more, and gaps are those on the k-mesh. There is no spin–orbit coupling, zero-point motion or temperature.", "known_errors": "Values of this sort haven't been checked against measurements. In a few tests, a finer k-mesh, a thicker slab or single points in a second code, our DFT code, moved a guest's change in the relaxed work by about 0.01 eV, or under 1% of its cell's work. A harder search of 9 random cases moved none by over 0.01 eV. Those forms are included, but a face, or a guest on a site, may have a lower one too. The changes in the rigid work and the traction depend far more on the guest's form, and on how it lies to the cut: with N in AlN, two equally low forms give the first as 0.0 and −1.0 eV. ", "doubts": ["Some of these results are doubtful; see the notes after them."], "change_in_the_relaxed_work_eV_per_guest": {"r2SCAN": -0.36, "PBEsol": -0.35, "r2SCAN+rVV10": -0.34, "HSE06": -0.37}, "agreement_on_that_change": "The methods agree on the sign. They span 0.03 eV, or 8% of their mean size.", "change_in_the_relaxed_work_percent": {"r2SCAN": -3.3, "PBEsol": -3.5, "r2SCAN+rVV10": -2.9, "HSE06": -3.5}, "change_in_the_rigid_work_eV_per_guest": {"r2SCAN": -0.59, "PBEsol": -0.49, "r2SCAN+rVV10": -0.57}, "change_in_the_peak_traction_percent": {"r2SCAN": -3.1, "PBEsol": -3.0, "r2SCAN+rVV10": -2.9}, "agreement_on_the_traction's_change": "The methods agree on the sign. They span 0.2 percentage points, or 7% of their mean size.", "relaxed_work_of_separation_J_per_m2": {"with_guests": {"r2SCAN": 2.83, "PBEsol": 2.58, "r2SCAN+rVV10": 3.11, "HSE06": 2.77}, "clean": {"r2SCAN": 2.93, "PBEsol": 2.68, "r2SCAN+rVV10": 3.2, "HSE06": 2.87}}, "peak_traction_GPa": {"with_guests": {"r2SCAN": 32.7, "PBEsol": 29.2, "r2SCAN+rVV10": 32.9}, "clean": {"r2SCAN": 33.8, "PBEsol": 30.1, "r2SCAN+rVV10": 33.9}}, "cut": {"bonds_broken_in_the_cell": "8 Si–Si of 2.36 Å", "outermost_atoms": "4 Si on both faces", "gap_between_its_atomic_planes_ang": 1.36}, "perfect_crystal_r2SCAN": {"space_group": "Fd-3m (227)", "conventional_cell_to_which_the_indices_refer": {"a_ang": 5.44}, "gap_eV": 0.8, "atoms": [{"element": "Si", "neighbours_ang": "4 Si at 2.356", "bader_charge_e": 0.0}]}, "guest_in_the_crystal_r2SCAN": {"distance_from_the_cut's_middle_ang": 0.69, "neighbours_ang": "4 Si at 2.390", "bader_charge_e": -0.42, "expansion_along_the_normal_ang": 0.02, "gap_eV": 0.77, "starts_on_the_coarser_mesh": [{"start": "one of the search's", "ended": "as the one given"}, {"start": "a shake of the best", "energy_eV": 0.0}], "structure": {"cell_ang": [[7.693, 0.0, 0.0], [0.0, 7.693, 0.0], [-1.923, -1.923, 19.061]], "atoms_ang": ["Si -0.026 1.923 0.703", "Si 3.852 3.851 2.049", "Si 1.924 3.847 3.404", "Si 5.770 5.770 4.781", "Si 3.843 5.770 6.133", "Si 7.695 7.695 7.488", "Si 5.771 7.694 8.847", "Si 9.615 9.615 10.212", "Si 7.693 9.616 11.573", "Si 11.540 11.540 12.918", "Si 9.624 11.540 14.284", "Si 13.459 13.458 15.650", "Si 11.540 13.463 17.019", "Si 0.000 5.770 0.680", "Si 3.852 7.689 2.050", "Si 1.923 7.693 3.404", "Si 5.770 9.617 4.767", "Si 3.846 9.617 6.128", "Si 7.695 11.539 7.490", "Si 5.771 11.539 8.850", "Si 9.615 13.465 10.210", "Si 7.693 13.464 11.572", "Si 11.540 15.386 12.933", "Si 9.617 15.386 14.295", "Si 13.459 17.316 15.650", "Si 11.540 17.310 17.019", "Si 15.387 19.234 18.378", "Si 3.872 1.923 0.703", "Si 7.688 3.851 2.050", "Si 5.770 3.854 3.416", "Si 9.617 5.770 4.767", "Si 7.697 5.769 6.132", "Si 11.539 7.695 7.490", "Si 9.615 7.695 8.850", "Si 13.465 9.615 10.209", "Si 11.541 9.613 11.568", "Si 15.386 11.540 12.933", "Si 13.455 11.540 14.284", "Si 17.314 13.458 15.650", "Si 15.387 13.438 16.997", "Si 19.233 15.387 18.383", "Si 3.847 5.770 0.680", "Si 7.688 7.689 2.050", "Si 5.770 7.686 3.416", "Si 9.617 9.617 4.765", "Si 7.694 9.617 6.127", "Si 11.539 11.539 7.491", "Si 9.616 11.539 8.853", "Si 13.465 13.465 10.208", "Si 11.540 13.467 11.566", "Si 15.386 15.386 12.935", "Si 13.463 15.386 14.296", "Si 17.314 17.316 15.650", "Si 15.387 17.336 16.996", "Si 19.233 19.233 18.380", "Ge 15.386 15.387 18.380"]}}, "guest_on_a_face_r2SCAN": {"face": "upper", "height_over_the_host's_outermost_atom_ang": 0.2, "neighbours_ang": "1 Si at 2.453, 2 Si at 2.471", "bader_charge_e": -0.02, "slab_gap_eV": 0.25, "ionisation_energy_of_the_highest_filled_level_which_may_be_a_surface_state_eV": {"upper_face": 5.17, "lower_face": 5.24}, "starts_on_the_coarser_mesh": [{"start": "one of the search's", "ended": "as the one given"}, {"start": "one of the search's", "energy_eV": 0.15, "face": "upper", "height_over_the_host's_outermost_atom_ang": -0.67, "neighbours_ang": "2 Si at 2.380, 1 Si at 2.411"}, {"start": "one of the search's", "energy_eV": 0.33, "face": "upper", "height_over_the_host's_outermost_atom_ang": 0.24, "neighbours_ang": "1 Si at 2.436, 2 Si at 2.470"}, {"start": "a shake of the best", "energy_eV": 0.0}], "structure": {"cell_ang": [[7.693, 0.0, 0.0], [0.0, 7.693, 0.0], [0.0, 0.0, 30.2]], "atoms_ang": ["Si -0.991 1.923 6.839", "Si 3.956 3.742 7.573", "Si 1.924 3.847 8.820", "Si 5.802 5.771 10.437", "Si 3.827 5.770 11.689", "Si 7.693 7.693 13.050", "Si 5.770 7.693 14.410", "Si 9.617 9.617 15.770", "Si 7.693 9.617 17.130", "Si 11.562 11.540 18.488", "Si 9.585 11.540 19.734", "Si 13.469 13.467 21.346", "Si 11.445 13.554 22.599", "Si 16.364 15.387 23.302", "Si -0.634 5.770 6.127", "Si 3.956 7.798 7.573", "Si 1.924 7.694 8.820", "Si 5.739 9.617 10.438", "Si 3.779 9.617 11.693", "Si 7.693 11.540 13.050", "Si 5.770 11.540 14.410", "Si 9.617 13.463 15.770", "Si 7.693 13.463 17.130", "Si 11.601 15.387 18.489", "Si 9.649 15.386 19.766", "Si 13.468 17.306 21.346", "Si 11.444 17.220 22.599", "Si 4.481 1.923 6.125", "Si 7.585 3.951 7.574", "Si 5.770 3.847 9.110", "Si 9.645 5.770 10.228", "Si 7.761 5.770 11.693", "Si 11.540 7.693 13.050", "Si 9.617 7.693 14.410", "Si 13.463 9.617 15.770", "Si 11.540 9.617 17.130", "Si 15.318 11.540 18.483", "Si 13.437 11.540 19.947", "Si 17.302 13.447 21.082", "Si 15.482 13.356 22.614", "Si 18.583 15.387 24.020", "Si 4.838 5.770 6.838", "Si 7.585 7.589 7.574", "Si 5.770 7.694 9.110", "Si 9.589 9.617 10.229", "Si 7.713 9.617 11.690", "Si 11.540 11.540 13.050", "Si 9.617 11.540 14.410", "Si 13.463 13.463 15.770", "Si 11.540 13.463 17.130", "Si 15.373 15.387 18.495", "Si 13.489 15.387 19.940", "Si 17.301 17.326 21.082", "Si 15.482 17.417 22.614", "Si 18.271 19.234 23.373", "Ge 15.968 19.233 24.217"]}}, "clean_slab_r2SCAN": {"slab_gap_eV": 0.26, "ionisation_energy_of_the_highest_filled_level_which_may_be_a_surface_state_eV": 5.23, "largest_move_from_the_crystal's_sites_ang": 1.15, "gain_over_the_plane's_own_cell_by_reconstructing_J_per_m2": 1.78}, "rigid_opening_with_guests_r2SCAN": {"columns": ["opening_ang", "energy_J_per_m2", "traction_GPa", "gap_eV", "largest_moment_muB"], "rows": ["0 | 0.0 | 0.0 | 0.77 | –", "0.25 | 0.277 | 20.8 | 0.49 | –", "0.45 | 0.809 | 31.1 | 0.09 | –", "0.58 | 1.231 | 32.7 | 0.0 | –", "0.65 | 1.46 | 32.5 | 0.0 | –", "0.9 | 2.24 | 26.9 | 0.0 | –", "1.4 | 3.386 | 17.5 | 0.0 | –", "2.2 | 4.269 | 6.32 | 0.0 | –", "apart | 4.717 | – | 0.0 | 0.1"]}, "rigid_opening_clean_r2SCAN": {"columns": ["opening_ang", "energy_J_per_m2", "traction_GPa", "gap_eV"], "rows": ["0 | 0.0 | 0.0 | 0.78", "0.25 | 0.279 | 21.0 | 0.52", "0.45 | 0.817 | 31.7 | 0.14", "0.59 | 1.286 | 33.8 | 0.0", "0.65 | 1.487 | 33.5 | 0.0", "0.9 | 2.298 | 28.2 | 0.0", "1.4 | 3.482 | 18.0 | 0.0", "2.2 | 4.394 | 6.51 | 0.0", "apart | 4.877 | – | 0.0"]}, "notes_on_the_results": {"doubts": ["From either of two starts, a single point for PBEsol's value kept under half the moments of the state that it repeats, so it may be another magnetic state's."]}, "run_times": ["r²SCAN relaxation of the crystal, in VASP (2 atoms): 70 s on 16 vCPUs (AMD EPYC).", "a search of cuts and their faces on the learned potential PET-MAD (14 atoms): 93 s on 16 vCPUs (AMD EPYC).", "r²SCAN relaxation of a slab, in VASP (14 atoms): 105 s on 16 vCPUs (AMD EPYC).", "r²SCAN trial of moments, in VASP (14 atoms): 1,219 s on 16 vCPUs (AMD EPYC).", "r²SCAN relaxation of a slab, from a shake, in VASP (14 atoms): 1,019 s on 16 vCPUs (AMD EPYC).", "a search of faces in a wider cell on the learned potential PET-MAD (56 atoms): 980 s on 16 vCPUs (AMD EPYC).", "r²SCAN relaxation of a slab, in VASP, 5 runs (56 atoms): 615 to 2,028 s each on 32 vCPUs (AMD EPYC, Intel Xeon).", "r²SCAN trial of moments, in VASP, 4 runs (56 atoms): 839 to 1,491 s each on 32 vCPUs (AMD EPYC, Intel Xeon).", "r²SCAN relaxation of a slab, from a shake, in VASP, 2 runs (56 atoms): 743 to 1,600 s each on 32 vCPUs (AMD EPYC).", "a search of a guest's sites on the learned potential PET-MAD (56 atoms): 402 s on 16 vCPUs (AMD EPYC).", "r²SCAN single point of the closed cell, in VASP, 5 runs (56 atoms): 132 to 1,244 s each on 32 vCPUs (AMD EPYC).", "r²SCAN single point of a slab, in VASP, 6 runs (56 atoms): 404 to 7,747 s each on 32 vCPUs (AMD EPYC, Intel Xeon).", "r²SCAN single point of a partly opened cut, in VASP, 14 runs (56 atoms): 449 to 3,867 s each on 32 vCPUs (AMD EPYC, Intel Xeon).", "PBEsol relaxation of the crystal, in VASP (2 atoms): 32 s on 16 vCPUs (AMD EPYC).", "PBEsol single point of the closed cell, in VASP, 2 runs (56 atoms): 166 to 275 s each on 32 vCPUs (AMD EPYC, Intel Xeon).", "PBEsol single point of a slab, in VASP, 5 runs (56 atoms): 249 to 2,367 s each on 32 vCPUs (AMD EPYC, Intel Xeon).", "PBEsol single point of a partly opened cut, in VASP, 2 runs (56 atoms): 215 to 500 s each on 32 vCPUs (AMD EPYC, Intel Xeon).", "r²SCAN+rVV10 single point of the closed cell, in VASP, 2 runs (56 atoms): 300 to 565 s each on 32 vCPUs (AMD EPYC, Intel Xeon).", "r²SCAN+rVV10 single point of a slab, in VASP, 4 runs (56 atoms): 581 to 2,005 s each on 32 vCPUs (AMD EPYC).", "r²SCAN+rVV10 single point of a partly opened cut, in VASP, 2 runs (56 atoms): 956 to 1,663 s each on 32 vCPUs (AMD EPYC, Intel Xeon).", "HSE06 single point of the closed cell, in VASP, 2 runs (56 atoms): 695 to 1,485 s each on 32 vCPUs (AMD EPYC).", "HSE06 single point of a slab, in VASP, 2 runs (56 atoms): 1,067 to 2,456 s each on 32 vCPUs (AMD EPYC, Intel Xeon).", "r²SCAN relaxation of the crystal with its guest, in VASP (56 atoms): 336 s on 32 vCPUs (AMD EPYC).", "r²SCAN relaxation of the crystal with its guest, from a shake, in VASP (56 atoms): 1,229 s on 32 vCPUs (AMD EPYC)."]}